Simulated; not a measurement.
{"formula": "Y2Pd6Si", "space_group": "R-3m", "property": "Bader charges", "method": {"name": "r²SCAN, with Bader's analysis of the density", "program": "our DFT code", "known_error": "In our tests on over 100 crystals, our DFT code's and VASP's mean charges of an element differed by 0.01 e in the median, and by about 0.3 e at most, in perchlorates, where our DFT code's match a calculation with all the electrons."}, "notes": ["A Bader charge is not an oxidation state: in a salt it's usually smaller, and in an alloy it also counts how the atoms share the space.", "Our own script averages the atoms' charges, and gives any maximum of the density on a bond between two like atoms of a non-metal or metalloid to those atoms.", "Electrons between the atoms, as in an electride, count as an atom's unless the density has a maximum there."], "caution": "The crystal's structure or ground state is in some doubt; see the notes after the results.", "structure": {"cell": {"a": 5.687, "c": 16.826}, "sites": [["Y", "6c", 0, 0, 0.2711], ["Pd", "18h", 0.1641, 0.8359, 0.5666], ["Si", "3a", 0, 0, 0]], "relaxed_in": "r²SCAN", "starting_structure": "a guess, made by putting other elements into another crystal's structure, and relaxing or resizing it with learned potentials"}, "values": {"mean_charges_e": {"Y": 1.81, "Pd": -0.76, "Si": 0.95}, "mean_basin_volumes_Å3": {"Y": 14.5, "Pd": 19.6, "Si": 10.6}}, "ground_state": {"method": "r²SCAN", "program": "our DFT code", "energy_above_hull_meV_per_atom": 22, "magnetic_order": "none"}, "notes_on_the_results": {"notes": ["The remaining notes are on the crystal's structure and ground state.", "Learned potentials relaxed some other structures of this formula and put them higher, and DFT didn't calculate them, so one may still be lower."]}, "run_times": {"this_property": ["Our DFT code, r²SCAN single point with Bader charges (9 atoms, 675 k-points): 33 s on 4 vCPUs (AMD EPYC)."]}}